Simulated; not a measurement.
{"property": "nucleation of a metal on a surface: a small cluster, flat against heaped", "metal": "Re", "atoms": 6, "substrate": "a free monolayer of MoS₂, with one top S in 16 missing", "series": ["Re clusters on a free monolayer of MoS₂, with one top S in 16 missing, by the number of atoms", "Clusters of 6 atoms on a free monolayer of MoS₂, with one top S in 16 missing, by the metal", "Clusters of 6 Re atoms, by the substrate"], "slab": "The sheet has the bulk crystal's lattice, and one atom is held so that it can't drift. Its cell has 47 atoms.", "method": "Plane-wave PAW DFT, with a dipole correction, a 2×2 k-mesh and 0.03 eV of Gaussian smearing, from which the energies are extrapolated to none. r²SCAN+rVV10 (cutoff 450 eV) chose the structures. PBEsol (420 eV) and rev-vdW-DF2 (420 eV) relaxed those again wherever they give a value, with no wider search. All are on r²SCAN+rVV10's lattice. HSE06+D3(BJ) (420 eV) gives single points on r²SCAN+rVV10's structures. In the DFT code each final energy had a search for lower electronic states with collinear spins, which doesn't try every magnetic order. There is no spin–orbit, zero-point or thermal term, and no vibrations were calculated. The free atom is in each method's lowest state, which needn't be the real atom's.", "search": "The learned potentials PET-MAD-S v1.6.0 and PET-OMat-S v1.0.0 (with D3) and a third one relaxed 530 random, grown and altered starts, and any that split or came within 4.3 Å of its periodic image was dropped. r²SCAN+rVV10 at 450 eV on a 1×1 k-mesh shifted off Γ began to relax 19 of their low structures, and went on with 3, of which 2 had the full settings. A potential also chose some of the relaxations' steps, but every structure here ends on DFT's own forces (at most 0.06 eV/Å, or 0.08 in the other relaxed methods).", "definitions": "A cluster is heaped if an atom sits on top of others, or stands over 1.2 Å above one and clearly further from the slab, so an upright one counts. Any other is called flat, and can be tilted, puckered or even three-dimensional. Either may be a saddle. One under which a bond of the slab has parted counts apart, as reacted. Reactions, alloying and defects weren't searched for. But for their difference, the energies are of the lower of flat and heaped, and a positive binding is a gain.", "known_errors": "This method missed our own marks against measurements. In r²SCAN+rVV10, dimers' binding on metals had a median error of 47% (0.09 eV; always guessing the measured median gives 34%), too strong in 6 of 14, with the right sign in 10 of 11 changes over 0.1 eV. Lone atoms' binding, nearly all on metals, had a median error of 26% (0.53 eV; always guessing the measured median gives 15%), too strong in 21 of 26, with the right sign in 48 of 62 changes over 0.1 eV. Whether the flat cluster of six is the lower gave the observed wetting in 50 of 59 pairs, and wrongly said 'wets' in 9 and 'does not wet' in 0, while guessing that metals alone are wetted gets 50. No nitride, silica or passivated face was among these. A search of twice the effort from another seed, on 25 random pairs of this sort, ended over 0.1 eV lower for 8 of 129 structures and as much higher for 1 (by at most 1.2 eV, or 11% of that one's binding against free atoms). It found 6 forms that the first hadn't, and missed 3. With a denser mesh (and a metal one layer thicker) or a wider sheet, the binding per atom of 12 clusters of four against free atoms moved by at most 0.09 eV (2%). Heaped less flat moved by at most 0.11 eV (10% of its mean size), but for one case whose new search missed the lowest heap, by 2.0 eV.", "doubts": ["The lone adatom sits in the cell's one vacancy, so a binding against lone adatoms or smaller clusters sets one cluster on one vacancy against parts that each have their own. It's far weaker than the binding of an atom that arrives over the perfect sheet, and a negative value doesn't mean that the atoms repel.", "Some of these results are doubtful; see the notes after them."], "note": "Its flat form's atoms differ in height by 1.7 Å, so that form isn't a level layer.", "energies_eV": {"heaped less flat, for the whole cluster (positive if flat is lower)": {"r²SCAN+rVV10": -1.69, "PBEsol": -1.83, "rev-vdW-DF2": -1.68, "HSE06+D3(BJ)": -1.11}, "binding per atom, against lone adatoms": {"r²SCAN+rVV10": 0.62, "PBEsol": 1.14, "rev-vdW-DF2": 1.02, "HSE06+D3(BJ)": 0.0}, "binding of the last atom, against a lone adatom": {"r²SCAN+rVV10": 1.62, "PBEsol": 2.04, "rev-vdW-DF2": 2.01}, "energy per atom over the bulk metal": {"r²SCAN+rVV10": 2.62, "PBEsol": 2.52, "rev-vdW-DF2": 2.45}, "binding per atom, against free atoms": {"r²SCAN+rVV10": 5.34, "PBEsol": 6.27, "rev-vdW-DF2": 5.63, "HSE06+D3(BJ)": 5.0}, "binding against two clusters, of 4 and 2 atoms": {"r²SCAN+rVV10": 2.13, "PBEsol": 2.17, "rev-vdW-DF2": 2.18, "HSE06+D3(BJ)": 1.41}, "binding against two clusters, of 3 and 3 atoms": {"r²SCAN+rVV10": 3.77, "PBEsol": 4.1, "rev-vdW-DF2": 4.19}}, "agreement_on_the_sign": {"heaped less flat, for the whole cluster (positive if flat is lower)": "all 4 methods agree", "binding per atom, against lone adatoms": "too close to tell, as a value is within 0.04 eV of zero"}, "structures_in_r²SCAN+rVV10": {"surface_cell_ang": [[12.69, 0.0], [-6.35, 10.99]], "flat": {"shape": "three-dimensional", "raised_atoms": 0, "distances_between_neighbours_ang": [2.34, 2.34, 2.36, 2.36, 2.39, 2.4, 2.51, 2.52, 2.55, 2.55], "each_atom's_nearest_in_the_slab_ang": ["Mo 2.70, Mo 2.70, S 2.84, S 2.84, Mo 3.00", "S 2.35", "S 2.34", "S 2.50, S 2.50", "S 2.35", "S 2.34"], "heights_over_the_clean_slab's_highest_atom_but_H_ang": [0.39, 2.07, 1.86, 1.49, 2.07, 1.87], "largest_move_of_a_slab_atom_but_H_ang": 0.14, "bader_charge_e": 1.41, "atoms'_Hirshfeld_moments_muB": [0.0, 0.4, 0.3, 0.1, 0.4, 0.3], "moment_of_the_cell_muB": 2.0, "highest_filled_and_lowest_empty_level_on_the_mesh_from_the_vacuum_eV": [-4.69, -4.21], "binding_within_the_cluster_lifted_off_and_frozen_eV": 21.04, "binding_of_that_frozen_cluster_to_the_slab_eV": 9.33, "distance_to_its_periodic_image_ang": 8.8, "atoms_from_its_middle_ang": ["Re -0.10 -0.06 -1.23", "Re -0.77 -1.81 0.44", "Re 1.52 -1.37 0.24", "Re 1.71 0.99 -0.14", "Re -1.95 0.24 0.45", "Re -0.42 2.00 0.24"], "nearest_slab_atoms_ang": ["S 1.86 -2.53 -1.76", "S -1.26 2.87 -1.76", "S -1.27 -2.61 -1.70", "S -2.89 0.20 -1.70", "S 1.92 2.95 -1.67", "S 3.52 0.18 -1.67", "Mo -1.33 1.05 -3.37", "Mo 0.24 -1.68 -3.36", "Mo 1.86 1.07 -3.21"]}, "heaped": {"shape": "three-dimensional", "raised_atoms": 3, "distances_between_neighbours_ang": [2.4, 2.4, 2.4, 2.44, 2.44, 2.44, 2.44, 2.44, 2.44, 2.54, 2.54, 2.55], "each_atom's_nearest_in_the_slab_ang": ["S 2.41, S 2.41", "S 3.87", "S 2.41, S 2.41", "S 3.87", "S 3.87", "S 2.41, S 2.41"], "heights_over_the_clean_slab's_highest_atom_but_H_ang": [1.26, 3.24, 1.26, 3.24, 3.24, 1.26], "largest_move_of_a_slab_atom_but_H_ang": 0.16, "bader_charge_e": 1.25, "atoms'_Hirshfeld_moments_muB": [0.0, 0.0, 0.0, 0.0, 0.0, 0.0], "moment_of_the_cell_muB": 0.0, "highest_filled_and_lowest_empty_level_on_the_mesh_from_the_vacuum_eV": [-4.04, -3.39], "binding_within_the_cluster_lifted_off_and_frozen_eV": 23.49, "binding_of_that_frozen_cluster_to_the_slab_eV": 8.57, "distance_to_its_periodic_image_ang": 10.1, "atoms_from_its_middle_ang": ["Re 1.27 0.73 -0.99", "Re -1.20 -0.69 0.99", "Re -1.27 0.73 -0.99", "Re 0.00 1.39 0.99", "Re 1.20 -0.69 0.99", "Re 0.00 -1.47 -0.99"], "nearest_slab_atoms_ang": ["S -3.18 0.00 -2.27", "S 3.18 0.00 -2.27", "S -1.59 2.75 -2.27", "S 1.59 -2.75 -2.27", "S 1.59 2.75 -2.27", "S -1.59 -2.75 -2.27", "Mo -1.63 0.94 -3.85", "Mo 0.00 -1.89 -3.85", "Mo 1.63 0.94 -3.85"]}}, "states_in_HSE06+D3(BJ)": {"flat": {"moment_of_the_cell_muB": 2.0, "highest_filled_and_lowest_empty_level_on_the_mesh_from_the_vacuum_eV": [-4.76, -3.93]}, "heaped": {"moment_of_the_cell_muB": 0.0, "highest_filled_and_lowest_empty_level_on_the_mesh_from_the_vacuum_eV": [-4.2, -3.13]}, "clean slab": {"band_edges_from_the_vacuum_on_a_3x3_mesh_through_Gamma_eV": [-6.25, -4.62]}, "D3's_part_of_heaped_less_flat_which_can_jump_with_coordination_eV": 1.01}, "lone_adatom": {"binding_against_the_free_atom_eV": {"r²SCAN+rVV10": 4.72, "PBEsol": 5.13, "rev-vdW-DF2": 4.6, "HSE06+D3(BJ)": 5.0}, "in_r²SCAN+rVV10": {"each_atom's_nearest_in_the_slab_ang": ["Mo 2.62, Mo 2.62, Mo 2.62"], "heights_over_the_clean_slab's_highest_atom_but_H_ang": [0.23], "largest_move_of_a_slab_atom_but_H_ang": 0.11, "bader_charge_e": 0.21, "atoms'_Hirshfeld_moments_muB": [2.7], "moment_of_the_cell_muB": 3.0, "highest_filled_and_lowest_empty_level_on_the_mesh_from_the_vacuum_eV": [-5.54, -4.0]}}, "free_atom's_unpaired_electrons": {"r²SCAN+rVV10": 5.0, "PBEsol": 5.0, "rev-vdW-DF2": 5.0, "HSE06+D3(BJ)": 5.0}, "bulk_metal_cohesive_energy_eV": {"r²SCAN+rVV10": 7.96, "PBEsol": 8.79, "rev-vdW-DF2": 8.08}, "clean_slab_in_r²SCAN+rVV10": {"band_edges_from_the_vacuum_on_a_3x3_mesh_through_Gamma_eV": [-6.02, -4.85]}, "other_runs": "Those of the lone adatom, the clean slab and the other references are in this pair's record of two atoms, and each smaller cluster's in its own.", "notes_on_the_results": {"doubts": ["With 2, 3, 4 and 5 Re a reacted structure lies lower in r²SCAN+rVV10, so the intact ones that the energies use are only metastable.", "The program questioned the state or energy of the flat cluster in HSE06+D3(BJ) (dispersion_reference_change)."]}, "run_times": ["relaxations with a learned potential, and not DFT, 5 runs (53 atoms): 1 to 24 s each on one shared H100.", "search for a cluster's structures on the learned potential PET-MAD-S v1.6.0 (53 atoms): 446 s on 8 vCPUs (AMD EPYC).", "search for a cluster's structures on the learned potential PET-OMat-S v1.0.0 (53 atoms): 428 s on 8 vCPUs (AMD EPYC).", "r²SCAN+rVV10 points of a first look at a cluster, in the DFT code, 11 runs (53 atoms): 15 to 18 s each on one H100.", "r²SCAN+rVV10 points of a first look at a cluster (first steps chosen on PET-MAD-S v1.6.0, corrected to them), in the DFT code, 5 runs (53 atoms): 24 to 29 s each on one H100.", "r²SCAN+rVV10 points of a first look at a cluster (first steps chosen on PET-OMat-S v1.0.0, corrected to them), in the DFT code, 3 runs (53 atoms): 23 to 24 s each on one H100.", "r²SCAN+rVV10 points that relax a cluster, in the DFT code (53 atoms): 12 s on one H100.", "r²SCAN+rVV10 points that relax a cluster (first steps chosen on PET-OMat-S v1.0.0, corrected to them), in the DFT code (53 atoms): 20 s on one H100.", "r²SCAN+rVV10 points that relax a cluster (first steps chosen on PET-MAD-S v1.6.0, corrected to them), in the DFT code (53 atoms): 30 s on one H100.", "r²SCAN+rVV10 points that relax a cluster, with the search for lower states, in the DFT code (53 atoms): 29 s on one H100.", "r²SCAN+rVV10 points that relax a cluster, with the search for lower states (first steps chosen on PET-OMat-S v1.0.0, corrected to them), in the DFT code (53 atoms): 28 s on one H100.", "PBEsol points that relax a cluster, with the search for lower states, in the DFT code (53 atoms): 22 s on one H100.", "rev-vdW-DF2 points that relax a cluster, with the search for lower states, in the DFT code (53 atoms): 24 s on one H100.", "HSE06+D3(BJ) single point of a cluster on its slab, with the search for lower states, in the DFT code, 2 runs (53 atoms): 76 to 99 s each on one H100.", "r²SCAN+rVV10 single points of a cluster lifted off its slab, with the search for lower states, in the DFT code, 2 runs (6 atoms): 11 to 26 s each on one H100.", "PBEsol points that relax a cluster, with the search for lower states (first steps chosen on PET-OMat-S v1.0.0, corrected to them), in the DFT code (53 atoms): 21 s on one H100.", "rev-vdW-DF2 points that relax a cluster, with the search for lower states (first steps chosen on PET-OMat-S v1.0.0, corrected to them), in the DFT code (53 atoms): 21 s on one H100."]}